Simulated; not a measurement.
{"material": "Fm-3m PbS(100) on R3m BaTiO₃(11-20)", "family": "junctions of semiconductors and insulators", "design": {"substrate": "BaTiO3 R3m", "film": "PbS", "fit": 1}, "method": "One abrupt interface between two stoichiometric slabs in vacuum, at 0 K, with the film strained to the substrate. Indices are on the axes of each space group's standard setting. Each crystal was relaxed beforehand in r²SCAN+rVV10 in VASP. The learned potential PET-MAD ranked its faces and endings, and with D3 chose the arrangement, and but for magnetic metals and some other magnets set the film's thinning and inner displacements and each slab's far face, which DFT holds as they are. r²SCAN+rVV10 in our DFT code (PAW, 480 eV, dipole correction) relaxed up to 6 Å on each side of the interface, and the same atoms of each slab alone, for up to three pairs of endings. The values are those of the pair with the highest work of separation less the cost of its two cuts, which is the potential's less what the bare slabs gain in DFT. Band edges are those of the unstrained bulk crystals in HSE06, plus any spin–orbit shift, lined up by the atoms' potentials in each slab's middle, and followed to the interface along any field there. The spin–orbit shifts of PbS are HSE06's own, on that build. They're how far the whole zone's edges move, against the mean potential, when the coupling is turned on. The spin–orbit shifts of BaTiO₃ are from r²SCAN in VASP.", "check_against_measurements": {"summary": "The valence offsets were compared with published measurements on 103 pairs, whatever face was measured, and the conduction offsets on 40, many of them derived from measured gaps. They were 0.91 and 0.93 eV off (root mean square). Half of the valence offsets were within 0.38 eV, but 19 missed by over 1 eV, and the worst by 3.9 eV. Sorted afterwards, those with a face that is said to be made neutral by a partly filled plane, or with a warning of a field, did no better than predicting no change, and those with a gap of over 6 eV were about 1.2 eV off. The work and the dipole are unchecked. About a fifth of the library was added after this comparison: most of its magnets, ordered alloys and semimetals, every crystal of over 24 atoms, and those with Pr, Nd or a noble gas.", "properties": {"valence offset": {"bar": "missed, with a mean error in a change of 0.92 eV, against a bar of 0.35 and 1.76 for predicting no change", "least_change_taken_as_resolved": "0.95 eV"}, "conduction offset": {"bar": "missed, with a mean error in a change of 0.70 eV, against a bar of 0.35 and 1.42 for predicting no change", "least_change_taken_as_resolved": "0.95 eV"}}}, "known_limit": "Our DFT code often warns that a k-mesh, which is shifted off Γ, lacks the crystal's symmetry. For 107 bulk crystals with that warning, the HSE06 gaps were within 0.1 eV of VASP's. Its effect on the slabs is untested.", "warnings": ["Nothing tests how far the two crystals would react in time, or whether this interface could be grown. Other faces, endings or oxygen contents can give very different values."], "caution": "Some of these results are doubtful; see the notes after them.", "substrate": {"formula": "BaTiO3", "space_group": "R3m", "lattice_lengths_A": [5.654, 5.654, 6.944], "face": "(11-20)", "cells_in_the_ending": 1, "outer_planes_before_relaxing": "O, BaTiO at 1.4 Å, O₂ at 2.8 Å (the cut goes through a plane of O₂, and leaves it partly filled, with O)", "on_the_relaxed_bare_face": "each element's outermost atom lies at a depth of 0.0 Å for O, 1.0 Å for Ba and 1.2 Å for Ti", "hse06_gap_eV": 3.67, "r2scan_rvv10_gap_without_spin_orbit_coupling_eV": 2.6, "spin_orbit_coupling_included": true, "bare_ionisation_energy_eV": 7.01, "bare_electron_affinity_eV": 3.35}, "film": {"formula": "PbS", "space_group": "Fm-3m", "lattice_lengths_A": [5.944, 5.944, 5.944], "face": "(100)", "cells_in_the_ending": 1, "outer_planes_before_relaxing": "PbS, PbS at 3.0 Å", "on_the_relaxed_bare_face": "each element's outermost atom lies at a depth of 0.0 Å for Pb and 0.1 Å for S", "note": "The lattice lengths are the unstrained crystal's, and the bare levels the strained film's.", "hse06_gap_eV": 0.3, "r2scan_rvv10_gap_without_spin_orbit_coupling_eV": 0.59, "spin_orbit_coupling_included": true, "bare_ionisation_energy_eV": 4.3, "bare_electron_affinity_eV": 4.0}, "fit": "4 cells of PbS(100) on 3 of BaTiO₃(11-20), with [001] along [1-102], in 68.0 Å² and 169 atoms; the film is strained by +1.0% and −4.7% in the plane and +0.7% along its normal", "values": {"valence_offset_eV": 2.93, "conduction_offset_eV": -0.44, "work_of_separation_J_per_m2": 0.57, "shortest_distance_across_A": 2.39, "interface_dipole_eV": 0.21, "alignment": "straddling (type I), with the lower conduction edge in PbS and the higher valence edge in PbS"}, "standard_errors": {}, "definitions": {"valence_offset_eV": "The film's valence edge less the substrate's.", "conduction_offset_eV": "The film's conduction edge less the substrate's.", "work_of_separation_J_per_m2": "The energy to part the interface into two relaxed slabs, with the film still strained.", "shortest_distance_across_A": "The shortest distance between an atom of the substrate and one of the film.", "interface_dipole_eV": "How far joining raises the film's levels against the substrate's, from where a common vacuum level puts them."}, "search": ["the learned potential PET-MAD, with D3's dispersion, relaxed 32 placings, and has a work of separation of 0.62 J/m² for this one", "BaTiO₃ ends, before relaxing and in one cell of its face, in O, BaTiO at 1.4 Å, O₂ at 2.8 Å (the cut goes through a plane of O₂, and leaves it partly filled, with O)", "PbS ends, before relaxing and in one cell of its face, in PbS, PbS at 3.0 Å"], "other_endings": [], "bonding": "shortest distance across 2.39 Å (Pb–O, the film's atom first); contacts within 1.17 times their covalent radii and 0.7 Å of both atoms' shortest: Pb–O 4.4 per nm² at 2.39–2.42 Å, S–Ti 1.5 per nm² at 2.61 Å, S–Ba 2.9 per nm² at 3.49–3.60 Å, Pb–Ba 1.5 per nm² at 3.72 Å", "structure": {"cell_A": [[0.015, 5.664, 0.0], [-12.005, 0.0, 0.0], [0.0, 0.0, 56.0]], "symbols": "O Ba Ti O O O Ba Ti O O O Ba Ti O O O Ba Ti O O O Ba Ti O O O Ba Ti O O O Ba Ti O O O Ba Ti O O O Ba Ti O O O Ba Ti O O O Ba Ti O O O Ba Ti O O O Ba Ti O O O Ba Ti O O O Ba Ti O O O Ba Ti O O O Ba Ti O O O Ba Ti O O O Ba Ti O O O Ba Ti O O O Ba Ti O O Pb S Pb S Pb S Pb S Pb S Pb S Pb S Pb S Pb S Pb S Pb S Pb S Pb S Pb S Pb S Pb S Pb S Pb S Pb S Pb S Pb S Pb S Pb S Pb S Pb S Pb S Pb S Pb S Pb S Pb S Pb S Pb S", "substrate_atoms": 105, "positions_from_the_learned_potential_A": [[-6.03, 4.23, 6.63], [-4.01, 5.64, 7.67], [-6.0, 3.03, 7.89], [-4.04, 2.67, 7.81], [-6.03, 4.16, 9.3], [-6.05, 1.24, 9.15], [-4.0, 2.82, 10.66], [-5.95, 0.08, 10.61], [-4.06, 5.61, 10.61], [-6.04, 1.34, 12.03], [-6.03, 4.17, 12.06], [-3.99, 5.66, 13.46], [-5.96, 2.89, 13.46], [-4.06, 2.77, 13.46], [-6.03, 4.17, 14.86], [-6.04, 1.34, 14.89], [-4.0, 2.83, 16.29], [-5.96, 0.05, 16.29], [-4.05, 5.6, 16.29], [-6.04, 1.34, 17.68], [-6.03, 4.17, 17.72], [-3.99, 5.66, 19.11], [-5.96, 2.89, 19.11], [-4.06, 2.77, 19.11], [-6.04, 4.14, 20.51], [-6.04, 1.31, 20.62], [-4.04, 2.8, 21.92], [-5.94, 0.02, 22.03], [-4.05, 5.57, 21.99], [-6.05, 1.21, 23.47], [-6.04, 4.09, 23.33], [-3.99, 5.63, 25.0], [-5.91, 2.91, 24.81], [-4.05, 2.69, 24.71], [-6.01, 4.28, 25.98], [-2.03, 4.23, 6.63], [-0.0, 5.64, 7.67], [-2.0, 3.03, 7.89], [-0.04, 2.67, 7.81], [-2.03, 4.16, 9.3], [-2.04, 1.24, 9.15], [0.0, 2.82, 10.66], [-1.94, 0.08, 10.61], [-0.06, 5.61, 10.61], [-2.04, 1.34, 12.03], [-2.03, 4.17, 12.06], [0.01, 5.66, 13.46], [-1.95, 2.89, 13.46], [-0.06, 2.77, 13.46], [-2.03, 4.17, 14.86], [-2.04, 1.34, 14.89], [0.0, 2.83, 16.29], [-1.96, 0.05, 16.29], [-0.05, 5.6, 16.29], [-2.04, 1.34, 17.68], [-2.03, 4.17, 17.72], [0.01, 5.66, 19.11], [-1.95, 2.89, 19.11], [-0.06, 2.77, 19.11], [-2.03, 4.17, 20.51], [-2.04, 1.35, 20.59], [0.01, 2.8, 21.86], [-1.97, 0.04, 21.93], [-0.08, 5.61, 21.98], [-2.09, 1.2, 23.47], [-1.99, 4.14, 23.29], [-0.0, 5.54, 24.82], [-1.94, 2.88, 24.56], [-0.07, 2.56, 24.65], [-2.02, 3.91, 26.04], [-10.03, 4.23, 6.63], [-8.01, 5.64, 7.67], [-10.0, 3.03, 7.89], [-8.04, 2.67, 7.81], [-10.03, 4.16, 9.3], [-10.05, 1.24, 9.15], [-8.0, 2.82, 10.66], [-9.95, 0.08, 10.61], [-8.06, 5.61, 10.61], [-10.04, 1.34, 12.03], [-10.04, 4.17, 12.06], [-7.99, 5.66, 13.46], [-9.96, 2.89, 13.46], [-8.06, 2.77, 13.46], [-10.04, 4.17, 14.86], [-10.04, 1.34, 14.89], [-8.0, 2.83, 16.29], [-9.97, 0.05, 16.29], [-8.06, 5.6, 16.29], [-10.04, 1.34, 17.68], [-10.04, 4.17, 17.72], [-7.99, 5.66, 19.11], [-9.96, 2.89, 19.11], [-8.06, 2.77, 19.11], [-10.04, 4.17, 20.51], [-10.04, 1.34, 20.59], [-7.94, 2.8, 21.93], [-9.93, 0.04, 21.94], [-8.08, 5.58, 21.98], [-10.06, 1.2, 23.46], [-10.08, 4.14, 23.27], [-7.99, 5.63, 25.0], [-9.97, 2.9, 24.56], [-8.12, 2.68, 24.74], [-10.15, 3.96, 26.02], [-11.92, 2.69, 49.37], [-11.89, 5.53, 49.28], [-11.9, 5.53, 46.49], [-11.91, 2.7, 46.56], [-11.91, 2.7, 43.39], [-11.91, 5.53, 43.39], [-11.91, 5.53, 40.39], [-11.91, 2.7, 40.39], [-11.91, 2.7, 37.4], [-11.91, 5.53, 37.4], [-11.91, 5.53, 34.41], [-11.91, 2.7, 34.41], [-11.98, 2.68, 31.39], [-11.91, 5.52, 31.31], [-0.0, 5.5, 28.59], [-0.03, 2.68, 28.55], [-5.92, 2.69, 49.37], [-5.89, 5.53, 49.28], [-5.9, 5.53, 46.49], [-5.91, 2.7, 46.56], [-5.91, 2.7, 43.39], [-5.9, 5.53, 43.39], [-5.9, 5.53, 40.39], [-5.91, 2.7, 40.39], [-5.91, 2.7, 37.4], [-5.9, 5.53, 37.4], [-5.9, 5.53, 34.41], [-5.91, 2.7, 34.41], [-5.97, 2.69, 31.51], [-5.91, 5.56, 31.51], [-5.98, 4.95, 28.25], [-6.0, 1.63, 27.1], [-2.91, 5.52, 49.37], [-2.9, 2.7, 49.28], [-2.91, 2.7, 46.49], [-2.9, 5.53, 46.56], [-2.9, 5.53, 43.39], [-2.91, 2.7, 43.39], [-2.91, 2.7, 40.39], [-2.9, 5.53, 40.39], [-2.9, 5.53, 37.4], [-2.91, 2.7, 37.4], [-2.91, 2.7, 34.41], [-2.9, 5.53, 34.41], [-2.98, 5.57, 31.34], [-2.85, 2.73, 31.45], [-2.8, 2.96, 28.03], [-2.76, 5.64, 28.54], [-8.92, 5.52, 49.37], [-8.9, 2.7, 49.28], [-8.91, 2.7, 46.49], [-8.9, 5.53, 46.56], [-8.91, 5.53, 43.39], [-8.91, 2.7, 43.39], [-8.91, 2.7, 40.39], [-8.91, 5.53, 40.39], [-8.91, 5.53, 37.4], [-8.91, 2.7, 37.4], [-8.91, 2.7, 34.41], [-8.91, 5.53, 34.41], [-8.85, 5.5, 31.32], [-8.81, 2.68, 31.47], [-9.26, 2.84, 27.87], [-8.72, 5.36, 28.5]], "relaxed_positions_A": [[-6.03, 4.23, 6.63], [-4.01, 5.64, 7.67], [-6.0, 3.03, 7.89], [-4.04, 2.67, 7.81], [-6.03, 4.16, 9.3], [-6.05, 1.24, 9.15], [-4.0, 2.82, 10.66], [-5.95, 0.08, 10.61], [-4.06, 5.61, 10.61], [-6.04, 1.34, 12.03], [-6.03, 4.17, 12.06], [-3.99, 5.66, 13.46], [-5.96, 2.89, 13.46], [-4.06, 2.77, 13.46], [-6.03, 4.17, 14.86], [-6.04, 1.34, 14.89], [-4.0, 2.83, 16.29], [-5.96, 0.05, 16.29], [-4.05, 5.6, 16.29], [-6.04, 1.34, 17.68], [-6.03, 4.17, 17.72], [-3.99, 5.66, 19.11], [-5.96, 2.89, 19.11], [-4.06, 2.77, 19.11], [-6.04, 4.14, 20.49], [-6.04, 1.32, 20.6], [-4.04, 2.8, 21.93], [-5.94, 0.02, 22.03], [-4.05, 5.57, 21.97], [-6.05, 1.21, 23.45], [-6.04, 4.1, 23.31], [-3.97, 5.63, 25.02], [-5.92, 2.93, 24.81], [-4.04, 2.71, 24.68], [-6.0, 4.31, 25.96], [-2.03, 4.23, 6.63], [-0.0, 5.64, 7.67], [-2.0, 3.03, 7.89], [-0.04, 2.67, 7.81], [-2.03, 4.16, 9.3], [-2.04, 1.24, 9.15], [0.0, 2.82, 10.66], [-1.94, 0.08, 10.61], [-0.06, 5.61, 10.61], [-2.04, 1.34, 12.03], [-2.03, 4.17, 12.06], [0.01, 5.66, 13.46], [-1.95, 2.89, 13.46], [-0.06, 2.77, 13.46], [-2.03, 4.17, 14.86], [-2.04, 1.34, 14.89], [0.0, 2.83, 16.29], [-1.96, 0.05, 16.29], [-0.05, 5.6, 16.29], [-2.04, 1.34, 17.68], [-2.03, 4.17, 17.72], [0.01, 5.66, 19.11], [-1.95, 2.89, 19.11], [-0.06, 2.77, 19.11], [-2.03, 4.17, 20.5], [-2.05, 1.35, 20.58], [0.01, 2.79, 21.87], [-1.97, 0.04, 21.94], [-0.08, 5.61, 21.96], [-2.08, 1.2, 23.45], [-1.98, 4.15, 23.29], [-0.01, 5.54, 24.82], [-1.95, 2.9, 24.57], [-0.05, 2.58, 24.63], [-2.02, 3.9, 26.03], [-10.03, 4.23, 6.63], [-8.01, 5.64, 7.67], [-10.0, 3.03, 7.89], [-8.04, 2.67, 7.81], [-10.03, 4.16, 9.3], [-10.05, 1.24, 9.15], [-8.0, 2.82, 10.66], [-9.95, 0.08, 10.61], [-8.06, 5.61, 10.61], [-10.04, 1.34, 12.03], [-10.04, 4.17, 12.06], [-7.99, 5.66, 13.46], [-9.96, 2.89, 13.46], [-8.06, 2.77, 13.46], [-10.04, 4.17, 14.86], [-10.04, 1.34, 14.89], [-8.0, 2.83, 16.29], [-9.97, 0.05, 16.29], [-8.06, 5.6, 16.29], [-10.04, 1.34, 17.68], [-10.04, 4.17, 17.72], [-7.99, 5.66, 19.11], [-9.96, 2.89, 19.11], [-8.06, 2.77, 19.11], [-10.04, 4.17, 20.49], [-10.04, 1.34, 20.57], [-7.95, 2.79, 21.93], [-9.93, 0.04, 21.94], [-8.07, 5.58, 21.96], [-10.04, 1.21, 23.44], [-10.07, 4.15, 23.26], [-7.99, 5.64, 25.01], [-9.98, 2.93, 24.57], [-8.11, 2.7, 24.72], [-10.14, 4.01, 25.99], [-11.94, 2.77, 49.27], [-11.91, 5.61, 49.18], [-11.92, 5.61, 46.4], [-11.92, 2.77, 46.46], [-11.93, 2.78, 43.29], [-11.92, 5.61, 43.29], [-11.92, 5.61, 40.3], [-11.93, 2.78, 40.3], [-11.93, 2.78, 37.31], [-11.92, 5.61, 37.31], [-11.92, 5.61, 34.31], [-11.93, 2.78, 34.31], [-11.92, 2.79, 31.36], [-11.91, 5.62, 31.25], [-0.0, 5.61, 28.54], [-0.04, 2.78, 28.51], [-5.94, 2.77, 49.27], [-5.91, 5.61, 49.18], [-5.92, 5.61, 46.4], [-5.92, 2.77, 46.46], [-5.93, 2.78, 43.29], [-5.92, 5.61, 43.29], [-5.92, 5.61, 40.3], [-5.93, 2.78, 40.3], [-5.93, 2.78, 37.31], [-5.92, 5.61, 37.31], [-5.92, 5.61, 34.31], [-5.93, 2.78, 34.31], [-5.94, 2.8, 31.43], [-5.91, 5.68, 31.4], [-5.97, 4.95, 28.26], [-5.97, 1.65, 27.09], [-2.93, 5.6, 49.27], [-2.91, 2.77, 49.18], [-2.92, 2.78, 46.4], [-2.91, 5.61, 46.46], [-2.92, 5.61, 43.29], [-2.93, 2.78, 43.29], [-2.93, 2.78, 40.3], [-2.92, 5.61, 40.3], [-2.92, 5.61, 37.31], [-2.93, 2.78, 37.31], [-2.93, 2.78, 34.31], [-2.92, 5.61, 34.31], [-2.98, 5.71, 31.27], [-3.0, 2.87, 31.31], [-2.85, 3.02, 28.13], [-2.76, 5.79, 28.4], [-8.93, 5.6, 49.27], [-8.92, 2.77, 49.18], [-8.92, 2.78, 46.4], [-8.91, 5.61, 46.46], [-8.92, 5.61, 43.29], [-8.93, 2.78, 43.29], [-8.93, 2.78, 40.3], [-8.92, 5.61, 40.3], [-8.92, 5.61, 37.31], [-8.93, 2.78, 37.31], [-8.93, 2.78, 34.31], [-8.92, 5.61, 34.31], [-8.85, 5.61, 31.27], [-8.97, 2.77, 31.29], [-9.29, 2.88, 27.94], [-8.7, 5.41, 28.42]], "largest_force_eV_per_A": 0.051}, "notes_on_the_results": {"warnings": ["BaTiO₃'s bare levels, and so the dipole, are those of its partly filled plane, and may be far from a real surface's. So may the line-up, where the crystals hardly bond.", "Spin–orbit coupling may close or invert PbS's gap, so its edges may be out by a few tenths of an eV.", "The joined cell has rearranged, moving an atom of S in PbS by 1.7 Å, and another search could end elsewhere.", "The comparison with measurements had no search of the whole zone, and took every spin–orbit shift from r²SCAN, so it doesn't test how the edges of PbS are found here."]}, "run_times": ["structure search with the learned potential PET-MAD and D3 (169 atoms): 391 s on 16 vCPUs (AMD EPYC).", "r²SCAN+rVV10 potentials and edges of a bulk crystal in our DFT code, 2 runs (2 to 5 atoms): 5 to 8 s each on 16 vCPUs (AMD EPYC, Intel Xeon).", "HSE06 band edges of a bulk crystal in our DFT code, 2 runs (2 to 5 atoms): 6 to 8 s each on 16 vCPUs (AMD EPYC).", "r²SCAN+rVV10 relaxation of a slab in our DFT code, 3 runs (64 to 169 atoms): 35 to 1,352 s each on 16 vCPUs (AMD EPYC, Intel Xeon).", "r²SCAN+rVV10 single point of a slab in our DFT code, 3 runs (64 to 169 atoms): 23 to 835 s each on 16 vCPUs (AMD EPYC, Intel Xeon).", "HSE06 band edges of BaTiO₃, at listed points and over the zone, in our DFT code (5 atoms): 9 s on 16 vCPUs (AMD EPYC).", "HSE06 band edges of PbS, at listed points and over the zone, in our DFT code (2 atoms): 9 s on 16 vCPUs (AMD EPYC).", "HSE06 band edges of PbS over the zone, without and with spin–orbit coupling, each started from r²SCAN, in our DFT code (2 atoms): 54 s on 16 vCPUs (Intel Xeon)."]}